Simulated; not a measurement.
{"material": "P4bm Ba₂TiSi₂O₈(100) on P6₃/mmc WSe₂(0001)", "family": "junctions of semiconductors and insulators", "design": {"substrate": "WSe2", "film": "Ba2TiSi2O8", "fit": 1}, "method": "One abrupt interface between two stoichiometric slabs in vacuum, at 0 K, with the film strained to the substrate. Indices are on the axes of each space group's standard setting. Each crystal was relaxed beforehand in r²SCAN+rVV10 in VASP. The learned potential PET-MAD ranked its faces and endings, and with D3 chose the arrangement, and but for magnetic metals and some other magnets set the film's thinning and inner displacements and each slab's far face, which DFT holds as they are. r²SCAN+rVV10 in our DFT code (PAW, 480 eV, dipole correction) relaxed up to 6 Å on each side of the interface, and the same atoms of each slab alone, for up to three pairs of endings. The values are those of the pair with the highest work of separation less the cost of its two cuts, which is the potential's less what the bare slabs gain in DFT. Band edges are those of the unstrained bulk crystals in HSE06, plus any spin–orbit shift from r²SCAN in VASP, lined up by the atoms' potentials in each slab's middle, and followed to the interface along any field there.", "check_against_measurements": {"summary": "The valence offsets were compared with published measurements on 103 pairs, whatever face was measured, and the conduction offsets on 40, many of them derived from measured gaps. They were 0.91 and 0.93 eV off (root mean square). Half of the valence offsets were within 0.38 eV, but 19 missed by over 1 eV, and the worst by 3.9 eV. Sorted afterwards, those with a face that is said to be made neutral by a partly filled plane, or with a warning of a field, did no better than predicting no change, and those with a gap of over 6 eV were about 1.2 eV off. The work and the dipole are unchecked. About a fifth of the library was added after this comparison: most of its magnets, ordered alloys and semimetals, every crystal of over 24 atoms, and those with Pr, Nd or a noble gas.", "properties": {"valence offset": {"bar": "missed, with a mean error in a change of 0.92 eV, against a bar of 0.35 and 1.76 for predicting no change", "least_change_taken_as_resolved": "0.95 eV"}, "conduction offset": {"bar": "missed, with a mean error in a change of 0.70 eV, against a bar of 0.35 and 1.42 for predicting no change", "least_change_taken_as_resolved": "0.95 eV"}}}, "warnings": ["Only those faces of Ba₂TiSi₂O₈ that have small cells were tried, so it may have one of lower energy.", "Nothing tests how far the two crystals would react in time, or whether this interface could be grown. Other faces, endings or oxygen contents can give very different values."], "substrate": {"formula": "WSe2", "space_group": "P6_3/mmc", "lattice_lengths_A": [3.299, 3.299, 13.083], "face": "(0001)", "cells_in_the_ending": 1, "outer_planes_before_relaxing": "Se, W at 1.7 Å", "on_the_relaxed_bare_face": "each element's outermost atom lies at a depth of 0.0 Å for Se and 1.7 Å for W", "hse06_gap_eV": 1.42, "r2scan_rvv10_gap_without_spin_orbit_coupling_eV": 1.12, "spin_orbit_coupling_included": true, "bare_ionisation_energy_eV": 5.12, "bare_electron_affinity_eV": 3.7}, "film": {"formula": "Ba2TiSi2O8", "space_group": "P4bm", "lattice_lengths_A": [8.534, 8.534, 5.156], "face": "(100)", "cells_in_the_ending": 1, "outer_planes_before_relaxing": "O, Ba at 1.0 Å, SiO at 1.4 Å, O at 1.8 Å", "on_the_relaxed_bare_face": "each element's outermost atom lies at a depth of 0.0 Å for O, 0.7 Å for Ba, 1.2 Å for Si and 2.6 Å for Ti", "note": "The lattice lengths are the unstrained crystal's, and the bare levels the strained film's.", "hse06_gap_eV": 5.86, "r2scan_rvv10_gap_without_spin_orbit_coupling_eV": 4.41, "spin_orbit_coupling_included": true, "bare_ionisation_energy_eV": 7.54, "bare_electron_affinity_eV": 1.68}, "fit": "2 cells of Ba₂TiSi₂O₈(100) on 9 of WSe₂(0001), with [011] along [11-20], in 84.8 Å² and 238 atoms; the film is strained by +0.4% and −4.0% in the plane and +1.2% along its normal", "values": {"valence_offset_eV": -2.77, "conduction_offset_eV": 1.67, "work_of_separation_J_per_m2": 0.27, "shortest_distance_across_A": 2.96, "interface_dipole_eV": -0.36, "alignment": "straddling (type I), with the lower conduction edge in WSe₂ and the higher valence edge in WSe₂"}, "standard_errors": {}, "definitions": {"valence_offset_eV": "The film's valence edge less the substrate's.", "conduction_offset_eV": "The film's conduction edge less the substrate's.", "work_of_separation_J_per_m2": "The energy to part the interface into two relaxed slabs, with the film still strained.", "shortest_distance_across_A": "The shortest distance between an atom of the substrate and one of the film.", "interface_dipole_eV": "How far joining raises the film's levels against the substrate's, from where a common vacuum level puts them."}, "search": ["the learned potential PET-MAD, with D3's dispersion, relaxed 32 placings, and has a work of separation of 0.30 J/m² for this one", "WSe₂ ends, before relaxing and in one cell of its face, in Se, W at 1.7 Å", "Ba₂TiSi₂O₈ ends, before relaxing and in one cell of its face, in O, Ba at 1.0 Å, SiO at 1.4 Å, O at 1.8 Å"], "other_endings": [], "bonding": "shortest distance across 2.96 Å (O–Se, the film's atom first); contacts within 1.17 times their covalent radii and 0.7 Å of both atoms' shortest: Ba–Se 2.4 per nm² at 3.40–3.64 Å", "structure": {"cell_A": [[9.898, 0.0, 0.0], [-4.949, 8.572, 0.0], [0.0, 0.0, 61.44]], "symbols": "Se W Se Se W Se Se W Se Se W Se Se W Se Se W Se Se W Se Se W Se Se W Se Se W Se Se W Se Se W Se Se W Se Se W Se Se W Se Se W Se Se W Se Se W Se Se W Se Se W Se Se W Se Se W Se Se W Se Se W Se Se W Se Se W Se Se W Se Se W Se Se W Se Se W Se Se W Se Se W Se Se W Se Se W Se Se W Se Se W Se O Ba Si O O Ti O O O O Si Ba O O Ba Si O O Ti O O O O Si Ba O O Ba Si O O Ti O O O O Si Ba O O Ba Si O O Ti O O O O Si Ba O O Ba Si O O Ti O O O O Si Ba O O Ba Si O O Ti O O O O Si Ba O O Ba Si O O Ti O O O O Si Ba O O Ba Si O O Ti O O O O Si Ba O O Ba Si O O Ti O O O O Si Ba O O Ba Si O O Ti O O O O Si Ba O", "substrate_atoms": 108, "positions_from_the_learned_potential_A": [[1.66, 0.95, 6.86], [0.0, 1.9, 8.52], [1.65, 0.95, 10.18], [-0.0, 1.9, 13.5], [1.65, 0.95, 15.17], [-0.0, 1.9, 16.83], [1.65, 0.95, 20.04], [-0.0, 1.9, 21.71], [1.65, 0.95, 23.37], [-0.02, 1.86, 26.68], [1.63, 0.92, 28.35], [-0.02, 1.87, 30.02], [0.01, 3.8, 6.86], [-1.65, 4.76, 8.52], [0.0, 3.8, 10.18], [-1.65, 4.76, 13.5], [-0.0, 3.81, 15.17], [-1.65, 4.76, 16.83], [-0.0, 3.81, 20.04], [-1.65, 4.76, 21.71], [-0.0, 3.81, 23.37], [-1.66, 4.72, 26.69], [-0.0, 3.76, 28.34], [-1.65, 4.72, 29.99], [-1.64, 6.66, 6.86], [-3.3, 7.61, 8.52], [-1.65, 6.66, 10.18], [-3.3, 7.62, 13.5], [-1.65, 6.67, 15.17], [-3.3, 7.62, 16.83], [-1.65, 6.67, 20.04], [-3.3, 7.62, 21.71], [-1.65, 6.67, 23.37], [-3.32, 7.58, 26.69], [-1.68, 6.63, 28.35], [-3.31, 7.59, 30.01], [4.96, 0.95, 6.86], [3.3, 1.9, 8.52], [4.95, 0.95, 10.18], [3.3, 1.9, 13.5], [4.95, 0.95, 15.17], [3.3, 1.9, 16.83], [4.95, 0.95, 20.04], [3.3, 1.9, 21.71], [4.95, 0.95, 23.37], [3.28, 1.87, 26.68], [4.92, 0.93, 28.35], [3.27, 1.87, 30.01], [3.31, 3.8, 6.86], [1.65, 4.76, 8.52], [3.3, 3.8, 10.18], [1.65, 4.76, 13.5], [3.3, 3.81, 15.17], [1.65, 4.76, 16.83], [3.3, 3.81, 20.04], [1.65, 4.76, 21.71], [3.3, 3.81, 23.37], [1.64, 4.73, 26.68], [3.28, 3.77, 28.35], [1.63, 4.72, 30.02], [1.66, 6.66, 6.86], [0.0, 7.61, 8.52], [1.65, 6.66, 10.18], [-0.0, 7.62, 13.5], [1.65, 6.67, 15.17], [-0.0, 7.62, 16.83], [1.65, 6.67, 20.04], [-0.0, 7.62, 21.71], [1.65, 6.67, 23.37], [-0.02, 7.58, 26.7], [1.64, 6.62, 28.35], [-0.02, 7.58, 29.98], [8.25, 0.95, 6.86], [6.6, 1.9, 8.52], [8.25, 0.95, 10.18], [6.6, 1.9, 13.5], [8.25, 0.95, 15.17], [6.6, 1.9, 16.83], [8.25, 0.95, 20.04], [6.6, 1.9, 21.71], [8.25, 0.95, 23.37], [6.58, 1.86, 26.69], [8.24, 0.91, 28.35], [6.58, 1.86, 30.0], [6.61, 3.8, 6.86], [4.95, 4.76, 8.52], [6.6, 3.8, 10.18], [4.95, 4.76, 13.5], [6.6, 3.81, 15.17], [4.95, 4.76, 16.83], [6.6, 3.81, 20.04], [4.95, 4.76, 21.71], [6.6, 3.81, 23.37], [4.93, 4.73, 26.7], [6.58, 3.77, 28.35], [4.94, 4.72, 30.02], [4.96, 6.66, 6.86], [3.3, 7.61, 8.52], [4.95, 6.66, 10.18], [3.3, 7.62, 13.5], [4.95, 6.67, 15.17], [3.3, 7.62, 16.83], [4.95, 6.67, 20.04], [3.3, 7.62, 21.71], [4.95, 6.67, 23.37], [3.29, 7.58, 26.69], [4.93, 6.63, 28.36], [3.28, 7.58, 30.02], [-1.92, 5.3, 54.58], [5.86, 4.17, 53.87], [-0.91, 5.27, 53.35], [-0.11, 6.64, 53.16], [0.11, 4.0, 53.05], [4.09, 7.92, 51.98], [-0.0, 0.76, 51.74], [-2.02, 5.21, 52.01], [5.46, 6.5, 51.97], [-2.18, 7.75, 51.25], [-2.94, 6.36, 51.22], [7.89, 2.87, 50.73], [0.73, 3.4, 50.34], [-3.12, 5.77, 49.7], [4.18, 5.02, 49.39], [0.62, 4.22, 48.92], [1.42, 5.57, 48.87], [-0.95, 4.34, 48.53], [-2.21, 5.7, 47.87], [-1.45, 7.2, 47.88], [3.73, 7.42, 47.87], [5.88, 6.13, 47.21], [0.76, 0.23, 46.8], [4.97, 7.4, 46.77], [-0.97, 2.32, 46.38], [-1.9, 4.92, 46.09], [4.29, 7.06, 45.34], [5.21, 4.46, 45.05], [-1.21, 5.25, 44.65], [-0.48, 6.65, 44.63], [-0.31, 3.98, 44.22], [3.98, 7.84, 43.55], [-0.21, 0.77, 43.55], [-2.46, 5.28, 43.55], [5.23, 6.48, 42.89], [-2.33, 7.72, 42.49], [-3.11, 6.34, 42.46], [7.81, 2.95, 42.08], [0.67, 3.43, 41.76], [-3.04, 5.57, 41.03], [4.1, 5.09, 40.71], [0.6, 4.2, 40.34], [1.38, 5.58, 40.3], [-0.95, 4.34, 39.9], [-2.21, 5.7, 39.24], [-1.45, 7.2, 39.24], [3.73, 7.42, 39.24], [5.88, 6.13, 38.57], [0.79, 0.23, 38.22], [4.98, 7.42, 38.19], [-1.05, 2.35, 37.73], [-1.7, 4.97, 37.4], [4.21, 7.13, 36.77], [5.14, 4.49, 36.38], [-1.28, 5.41, 35.88], [-0.46, 6.77, 35.88], [-0.4, 4.19, 35.13], [3.99, 8.02, 35.14], [-0.16, 0.9, 35.38], [-2.72, 5.62, 35.07], [5.07, 6.93, 34.09], [-2.37, 7.94, 33.86], [-3.24, 6.61, 33.73], [7.29, 3.32, 33.21], [-2.92, 5.69, 32.48], [5.5, 1.02, 54.58], [-1.56, 8.46, 53.87], [6.52, 0.99, 53.35], [7.32, 2.35, 53.16], [2.59, 8.29, 53.05], [1.61, 3.63, 51.98], [2.47, 5.05, 51.74], [5.4, 0.92, 52.01], [2.99, 2.21, 51.97], [5.25, 3.46, 51.25], [4.48, 2.07, 51.22], [0.47, 7.16, 50.73], [3.21, 7.69, 50.34], [4.31, 1.48, 49.7], [1.71, 0.74, 49.39], [3.09, 8.5, 48.92], [8.84, 1.29, 48.87], [6.47, 0.05, 48.53], [5.21, 1.41, 47.87], [5.97, 2.91, 47.88], [1.25, 3.13, 47.87], [3.41, 1.84, 47.21], [3.23, 4.51, 46.8], [2.5, 3.11, 46.77], [1.51, 6.6, 46.38], [5.53, 0.63, 46.09], [1.82, 2.77, 45.34], [2.74, 0.17, 45.05], [6.21, 0.97, 44.65], [6.94, 2.37, 44.63], [2.17, 8.27, 44.22], [1.5, 3.56, 43.55], [2.26, 5.06, 43.55], [4.96, 0.99, 43.55], [2.76, 2.19, 42.89], [5.09, 3.43, 42.49], [4.31, 2.05, 42.46], [0.39, 7.23, 42.08], [3.14, 7.72, 41.76], [4.38, 1.29, 41.03], [1.63, 0.8, 40.71], [3.08, 8.48, 40.34], [8.8, 1.29, 40.3], [6.47, 0.05, 39.9], [5.21, 1.41, 39.24], [5.97, 2.91, 39.24], [1.25, 3.13, 39.24], [3.41, 1.84, 38.57], [3.25, 4.52, 38.22], [2.51, 3.13, 38.18], [1.43, 6.62, 37.73], [5.79, 0.69, 37.43], [1.74, 2.84, 36.77], [2.61, 0.19, 36.32], [6.16, 1.15, 35.91], [6.98, 2.5, 35.86], [2.07, 8.5, 35.15], [1.5, 3.69, 35.12], [2.3, 5.15, 35.34], [4.69, 1.35, 35.17], [2.57, 2.55, 34.07], [4.96, 3.72, 33.97], [4.2, 2.33, 33.8], [0.04, 7.62, 33.34], [4.75, 1.45, 32.6]], "relaxed_positions_A": [[1.66, 0.95, 6.86], [0.0, 1.9, 8.52], [1.65, 0.95, 10.18], [0.0, 1.9, 13.5], [1.65, 0.95, 15.17], [0.0, 1.9, 16.83], [1.65, 0.95, 20.04], [0.0, 1.9, 21.71], [1.65, 0.95, 23.37], [-0.01, 1.86, 26.66], [1.64, 0.92, 28.33], [-0.01, 1.87, 29.99], [0.01, 3.8, 6.86], [-1.65, 4.76, 8.52], [0.0, 3.8, 10.18], [-1.65, 4.76, 13.5], [0.0, 3.81, 15.17], [-1.65, 4.76, 16.83], [0.0, 3.81, 20.04], [-1.65, 4.76, 21.71], [0.0, 3.81, 23.37], [-1.66, 4.73, 26.66], [-0.0, 3.77, 28.32], [-1.64, 4.72, 29.98], [-1.64, 6.66, 6.86], [-3.3, 7.61, 8.52], [-1.65, 6.66, 10.18], [-3.3, 7.62, 13.5], [-1.65, 6.67, 15.17], [-3.3, 7.62, 16.83], [-1.65, 6.67, 20.04], [-3.3, 7.62, 21.71], [-1.65, 6.67, 23.37], [-3.31, 7.58, 26.66], [-1.68, 6.63, 28.34], [-3.31, 7.59, 30.01], [4.96, 0.95, 6.86], [3.3, 1.9, 8.52], [4.95, 0.95, 10.18], [3.3, 1.9, 13.5], [4.95, 0.95, 15.17], [3.3, 1.9, 16.83], [4.95, 0.95, 20.04], [3.3, 1.9, 21.71], [4.95, 0.95, 23.37], [3.29, 1.87, 26.66], [4.93, 0.93, 28.34], [3.28, 1.87, 30.01], [3.31, 3.8, 6.86], [1.65, 4.76, 8.52], [3.3, 3.8, 10.18], [1.65, 4.76, 13.5], [3.3, 3.81, 15.17], [1.65, 4.76, 16.83], [3.3, 3.81, 20.04], [1.65, 4.76, 21.71], [3.3, 3.81, 23.37], [1.65, 4.73, 26.66], [3.29, 3.77, 28.34], [1.64, 4.72, 30.0], [1.66, 6.66, 6.86], [0.0, 7.61, 8.52], [1.65, 6.66, 10.18], [0.0, 7.62, 13.5], [1.65, 6.67, 15.17], [0.0, 7.62, 16.83], [1.65, 6.67, 20.04], [0.0, 7.62, 21.71], [1.65, 6.67, 23.37], [-0.02, 7.59, 26.68], [1.65, 6.63, 28.33], [-0.02, 7.59, 29.97], [8.25, 0.95, 6.86], [6.6, 1.9, 8.52], [8.25, 0.95, 10.18], [6.6, 1.9, 13.5], [8.25, 0.95, 15.17], [6.6, 1.9, 16.83], [8.25, 0.95, 20.04], [6.6, 1.9, 21.71], [8.25, 0.95, 23.37], [6.58, 1.87, 26.67], [8.24, 0.92, 28.33], [6.59, 1.86, 29.99], [6.61, 3.8, 6.86], [4.95, 4.76, 8.52], [6.6, 3.8, 10.18], [4.95, 4.76, 13.5], [6.6, 3.81, 15.17], [4.95, 4.76, 16.83], [6.6, 3.81, 20.04], [4.95, 4.76, 21.71], [6.6, 3.81, 23.37], [4.94, 4.73, 26.67], [6.59, 3.78, 28.34], [4.94, 4.72, 30.02], [4.96, 6.66, 6.86], [3.3, 7.61, 8.52], [4.95, 6.66, 10.18], [3.3, 7.62, 13.5], [4.95, 6.67, 15.17], [3.3, 7.62, 16.83], [4.95, 6.67, 20.04], [3.3, 7.62, 21.71], [4.95, 6.67, 23.37], [3.3, 7.58, 26.67], [4.95, 6.63, 28.35], [3.29, 7.59, 30.01], [-1.92, 5.3, 54.57], [5.86, 4.17, 53.86], [-0.91, 5.28, 53.34], [-0.11, 6.64, 53.15], [0.11, 4.0, 53.04], [4.08, 7.92, 51.98], [-0.0, 0.76, 51.73], [-2.03, 5.21, 52.0], [5.46, 6.5, 51.96], [-2.18, 7.75, 51.24], [-2.95, 6.36, 51.22], [7.89, 2.87, 50.72], [0.73, 3.41, 50.33], [-3.12, 5.77, 49.69], [4.18, 5.03, 49.38], [0.61, 4.22, 48.92], [1.41, 5.57, 48.86], [-0.96, 4.34, 48.52], [-2.21, 5.7, 47.87], [-1.46, 7.2, 47.87], [3.73, 7.42, 47.87], [5.88, 6.13, 47.2], [0.75, 0.23, 46.79], [4.97, 7.4, 46.77], [-0.97, 2.32, 46.37], [-1.9, 4.92, 46.08], [4.29, 7.06, 45.33], [5.21, 4.46, 45.04], [-1.22, 5.26, 44.65], [-0.48, 6.66, 44.62], [-0.31, 3.98, 44.21], [3.98, 7.84, 43.54], [-0.22, 0.77, 43.54], [-2.46, 5.28, 43.55], [5.23, 6.48, 42.89], [-2.34, 7.72, 42.49], [-3.11, 6.34, 42.45], [7.81, 2.95, 42.07], [0.66, 3.43, 41.75], [-3.04, 5.57, 41.02], [4.1, 5.09, 40.7], [0.6, 4.2, 40.33], [1.38, 5.58, 40.29], [-0.96, 4.34, 39.89], [-2.21, 5.7, 39.23], [-1.46, 7.2, 39.23], [3.73, 7.42, 39.23], [5.88, 6.13, 38.57], [0.78, 0.24, 38.22], [4.98, 7.42, 38.18], [-1.04, 2.34, 37.73], [-1.71, 4.96, 37.4], [4.21, 7.12, 36.76], [5.14, 4.49, 36.39], [-1.29, 5.41, 35.88], [-0.47, 6.78, 35.89], [-0.41, 4.21, 35.13], [3.98, 8.01, 35.13], [-0.16, 0.88, 35.38], [-2.72, 5.63, 35.07], [5.06, 6.92, 34.07], [-2.38, 7.95, 33.87], [-3.24, 6.62, 33.73], [7.3, 3.33, 33.25], [-2.88, 5.69, 32.49], [5.5, 1.02, 54.57], [-1.56, 8.46, 53.86], [6.51, 0.99, 53.34], [7.31, 2.36, 53.15], [2.58, 8.29, 53.04], [1.61, 3.63, 51.98], [2.47, 5.05, 51.73], [5.4, 0.92, 52.0], [2.99, 2.22, 51.96], [5.25, 3.47, 51.24], [4.48, 2.07, 51.22], [0.47, 7.16, 50.72], [3.21, 7.69, 50.33], [4.3, 1.48, 49.69], [1.71, 0.74, 49.38], [3.09, 8.5, 48.92], [8.84, 1.29, 48.86], [6.47, 0.06, 48.52], [5.21, 1.42, 47.87], [5.97, 2.92, 47.87], [1.25, 3.14, 47.87], [3.4, 1.84, 47.2], [3.23, 4.51, 46.79], [2.49, 3.11, 46.77], [1.5, 6.6, 46.37], [5.52, 0.63, 46.08], [1.81, 2.78, 45.33], [2.74, 0.17, 45.04], [6.21, 0.97, 44.65], [6.94, 2.37, 44.62], [2.17, 8.27, 44.21], [1.5, 3.56, 43.54], [2.26, 5.06, 43.54], [4.96, 0.99, 43.55], [2.75, 2.2, 42.89], [5.09, 3.43, 42.49], [4.31, 2.06, 42.45], [0.39, 7.23, 42.07], [3.14, 7.72, 41.75], [4.38, 1.29, 41.02], [1.63, 0.8, 40.7], [3.07, 8.49, 40.33], [8.8, 1.29, 40.29], [6.47, 0.06, 39.89], [5.21, 1.42, 39.23], [5.97, 2.92, 39.23], [1.25, 3.14, 39.23], [3.4, 1.84, 38.57], [3.25, 4.52, 38.21], [2.5, 3.13, 38.18], [1.44, 6.62, 37.73], [5.78, 0.69, 37.43], [1.73, 2.84, 36.76], [2.6, 0.2, 36.32], [6.15, 1.15, 35.91], [6.98, 2.51, 35.86], [2.06, 8.5, 35.14], [1.49, 3.69, 35.1], [2.29, 5.15, 35.34], [4.68, 1.36, 35.16], [2.58, 2.56, 34.06], [4.97, 3.72, 33.96], [4.2, 2.33, 33.8], [0.02, 7.61, 33.37], [4.76, 1.44, 32.6]], "largest_force_eV_per_A": 0.049}, "run_times": ["structure search with the learned potential PET-MAD and D3 (238 atoms): 488 s on 16 vCPUs (AMD EPYC).", "r²SCAN+rVV10 potentials and edges of a bulk crystal in our DFT code, 2 runs (6 to 26 atoms): 6 to 10 s each on 16 vCPUs (AMD EPYC).", "HSE06 band edges of a bulk crystal in our DFT code (6 atoms): 15 s on 16 vCPUs (AMD EPYC).", "HSE06 band edges of a bulk crystal in our DFT code (26 atoms): 10 s on 60 vCPUs (AMD EPYC).", "r²SCAN+rVV10 relaxation of a slab in our DFT code, 3 runs (108 to 238 atoms): 68 to 552 s each on 16 vCPUs (AMD EPYC).", "r²SCAN+rVV10 single point of a slab in our DFT code (238 atoms): 562 s on 60 vCPUs (AMD EPYC).", "r²SCAN+rVV10 single point of a slab in our DFT code, 2 runs (108 to 130 atoms): 163 to 227 s each on 16 vCPUs (AMD EPYC, Intel Xeon)."]}